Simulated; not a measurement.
{"material": "P6₃/mmc Ti₂AlN(0001) on P4₂/mnm MgSb₂O₆(101)", "family": "metals on semiconductors and insulators", "design": {"substrate": "MgSb2O6", "film": "Ti2AlN", "fit": 1}, "method": "One abrupt interface between two stoichiometric slabs in vacuum, at 0 K, with the film strained to the substrate. Indices are on the axes of each space group's standard setting. Each crystal was relaxed beforehand in r²SCAN+rVV10 in VASP. The learned potential PET-MAD ranked its faces and endings, and with D3 chose the arrangement, and but for magnetic metals and some other magnets set the film's thinning and inner displacements and each slab's far face, which DFT holds as they are. r²SCAN+rVV10 in our DFT code (PAW, 480 eV, dipole correction) relaxed up to 6 Å on each side of the interface, and the same atoms of each slab alone, for up to three pairs of endings. The values are those of the pair with the highest work of separation less the cost of its two cuts, which is the potential's less what the bare slabs gain in DFT. Band edges are those of the unstrained bulk crystals in HSE06, plus any spin–orbit shift from r²SCAN in VASP, lined up by the atoms' potentials in each slab's middle, and followed to the interface along any field there.", "check_against_measurements": {"summary": "The barriers were compared with published measurements on 249 pairs, whatever face was measured and with a pair's two barriers related by its measured gap, and were 0.45 eV off for electrons and 0.53 for holes (root mean square), with the largest misses on wide gaps. Their differences between two substrates under one metal beat predicting none, though for electrons only narrowly without the gaps of over 5 eV, but those between two metals on one substrate didn't: they were 0.44 eV off against 0.38, though 70% of those measured at 0.2 eV or more had the right sign. The works were compared with those of 62 pairs, mostly from liquid drops on ceramics or glass and then raised by 28% (the median by which the solid metals' calculated surface energies exceed their liquids' measured surface tensions), and were 0.76 J/m² too high on average, most of all on nitrides, SiC and diamond, and their differences were worse than predicting none (1.04 against 0.54 J/m²). The dipole is unchecked. Where two metals' barriers were calculated to differ by 0.65 eV or more, the measured difference was typically a third of that, so a ranking of metals is the calculation's, and may not hold in real contacts. The 25 electron barriers that were calculated at 0.6 eV or less, with 1.5 eV or more for holes, were 0.5 eV too low on average. About a fifth of the library was added after this comparison: most of its magnets, ordered alloys and semimetals, every crystal of over 24 atoms, and those with Pr, Nd or a noble gas. Eleven electron barriers with those metals, seven of them Cr's, were then 0.77 eV off, or 0.43 without Cr on BN, which was 2.2 eV too low. Three more were stopped unfinished.", "properties": {"electron barrier": {"bar": "missed, with an error in a change of substrate of 0.63 eV, against a bar of 0.40 and 1.31 for predicting no change", "least_change_taken_as_resolved": "0.65 eV"}, "hole barrier": {"bar": "missed, with an error in a change of substrate of 0.80 eV, against a bar of 0.40 and 1.71 for predicting no change", "least_change_taken_as_resolved": "0.8 eV"}}, "failed": {"a barrier's change between two metals on one substrate": "an error of 0.44 eV, against a bar of 0.40 and 0.38 for predicting no change", "work of separation": "an error in a change of 1.04 J/m², against a bar of 0.45 and 0.54 for predicting no change"}}, "known_limit": "Against measurements of liquid metals on crystals with a gap, this method's works of separation did worse than predicting no change. They are those of ideal, clean faces, and can be many times the measured ones, above all on diamond, SiC and nitrides.", "warnings": ["Nothing tests how far the two crystals would react in time, or whether this interface could be grown. Other faces, endings or oxygen contents can give very different values."], "caution": "Some of these results are doubtful; see the notes after them.", "substrate": {"formula": "MgSb2O6", "space_group": "P4_2/mnm", "lattice_lengths_A": [4.65, 4.65, 9.254], "face": "(101)", "cells_in_the_ending": 1, "outer_planes_before_relaxing": "MgO₂, Sb₂O₄ at 1.5 Å, Sb₂O₄ at 2.9 Å (the cut goes through a plane of Mg₂O₄, and leaves it partly filled, with MgO₂)", "on_the_relaxed_bare_face": "each element's outermost atom lies at a depth of 0.0 Å for O, 0.4 Å for Mg and 1.6 Å for Sb", "hse06_gap_eV": 3.27, "r2scan_rvv10_gap_without_spin_orbit_coupling_eV": 2.16, "spin_orbit_coupling_included": true, "bare_ionisation_energy_eV": 8.59, "bare_electron_affinity_eV": 5.32}, "film": {"formula": "Ti2AlN", "space_group": "P6_3/mmc", "lattice_lengths_A": [2.975, 2.975, 13.605], "face": "(0001)", "cells_in_the_ending": 1, "outer_planes_before_relaxing": "Ti, N at 1.2 Å, Ti at 2.3 Å", "on_the_relaxed_bare_face": "each element's outermost atom lies at a depth of 0.0 Å for Ti, 1.1 Å for N and 4.5 Å for Al", "note": "The lattice lengths are the unstrained crystal's, and the bare levels the strained film's.", "bare_work_function_eV": 4.91}, "fit": "12 cells of Ti₂AlN(0001) on 2 of MgSb₂O₆(101), with [1-210] along [010], in 96.3 Å² and 276 atoms; the film is strained by +4.2% and +0.5% in the plane and −1.1% along its normal", "values": {"electron_barrier_eV": -0.17, "hole_barrier_eV": 3.44, "work_of_separation_J_per_m2": 5.46, "shortest_distance_across_A": 1.9, "interface_dipole_eV": -0.23}, "standard_errors": {"electron_barrier_eV": 0.2, "hole_barrier_eV": 0.2, "interface_dipole_eV": 0.2}, "definitions": {"electron_barrier_eV": "The substrate's conduction edge less the Fermi level.", "hole_barrier_eV": "The Fermi level less the substrate's valence edge.", "work_of_separation_J_per_m2": "The energy to part the interface into two relaxed slabs, with the film still strained.", "shortest_distance_across_A": "The shortest distance between an atom of the substrate and one of the film.", "interface_dipole_eV": "How far joining raises the film's levels against the substrate's, from where a common vacuum level puts them.", "standard_errors": "Rough allowances for tied endings, a field in a slab, charge in r²SCAN's bands or a semimetal's gap on the k-mesh. They aren't statistical, and leave out the method's own error."}, "search": ["the learned potential PET-MAD, with D3's dispersion, relaxed 32 placings of 2 pairs of endings, and has a work of separation of 6.02 J/m² for this one", "MgSb₂O₆ ends, before relaxing and in one cell of its face, in MgO₂, Sb₂O₄ at 1.5 Å, Sb₂O₄ at 2.9 Å (the cut goes through a plane of Mg₂O₄, and leaves it partly filled, with MgO₂)", "Ti₂AlN ends, before relaxing and in one cell of its face, in Ti, N at 1.2 Å, Ti at 2.3 Å"], "other_endings": [], "bonding": "shortest distance across 1.90 Å (Ti–O, the film's atom first); contacts within 1.17 times their covalent radii and 0.7 Å of both atoms' shortest: Ti–O 27.0 per nm² at 1.90–2.38 Å", "structure": {"cell_A": [[9.301, 0.0, 0.0], [0.0, 10.356, 0.0], [0.0, 0.0, 48.0]], "symbols": "O Mg O O O Sb Sb O O O O Sb Sb O O O O Mg Mg O O O O Sb Sb O O O O Sb Sb O O O O Mg Mg O O O O Sb Sb O O O O Sb Sb O O O O Mg Mg O O O O Sb Sb O O O O Sb Sb O O O O Mg Mg O O O O Sb Sb O O O O Sb Sb O O O Mg O O Mg O O O Sb Sb O O O O Sb Sb O O O O Mg Mg O O O O Sb Sb O O O O Sb Sb O O O O Mg Mg O O O O Sb Sb O O O O Sb Sb O O O O Mg Mg O O O O Sb Sb O O O O Sb Sb O O O O Mg Mg O O O O Sb Sb O O O O Sb Sb O O O Mg O Al Ti N Ti Al Ti N Ti Al Ti N Ti Al Ti N Ti Al Ti N Ti Al Ti N Ti Al Ti N Ti Al Ti N Ti Al Ti N Ti Al Ti N Ti Al Ti N Ti Al Ti N Ti Al Ti N Ti Al Ti N Ti Al Ti N Ti Al Ti N Ti Al Ti N Ti Al Ti N Ti Al Ti N Ti Al Ti N Ti Al Ti N Ti Al Ti N Ti Al Ti N Ti Al Ti N Ti", "substrate_atoms": 180, "positions_from_the_learned_potential_A": [[4.09, 0.19, 7.25], [0.13, 2.05, 7.67], [1.18, 3.69, 7.43], [3.3, 2.67, 8.84], [3.8, 7.85, 8.63], [9.21, 9.65, 8.83], [2.15, 4.39, 8.88], [1.41, 6.17, 8.9], [1.1, 0.93, 9.0], [3.32, 10.29, 10.18], [3.74, 5.08, 9.89], [0.01, 6.86, 10.11], [2.37, 1.66, 10.28], [1.41, 3.4, 10.39], [0.95, 8.64, 10.21], [3.73, 2.29, 11.54], [3.26, 7.42, 11.46], [9.28, 4.13, 11.61], [2.32, 9.24, 11.6], [0.92, 5.94, 11.66], [1.41, 0.73, 11.74], [3.2, 4.74, 12.88], [3.76, 9.91, 12.9], [0.0, 1.34, 12.99], [2.33, 6.52, 12.99], [1.4, 8.27, 13.14], [0.92, 3.09, 13.14], [3.25, 2.01, 14.23], [3.73, 7.18, 14.23], [0.0, 8.93, 14.38], [2.33, 3.75, 14.38], [1.44, 5.54, 14.48], [0.89, 0.36, 14.48], [3.73, 4.35, 15.65], [3.25, 9.53, 15.65], [0.0, 6.18, 15.76], [2.33, 1.0, 15.76], [0.92, 8.01, 15.87], [1.4, 2.83, 15.87], [3.21, 6.83, 17.04], [3.76, 1.65, 17.04], [0.0, 3.43, 17.14], [2.33, 8.61, 17.14], [1.4, 10.36, 17.3], [0.92, 5.18, 17.3], [3.25, 4.09, 18.38], [3.73, 9.27, 18.38], [0.0, 0.66, 18.53], [2.33, 5.84, 18.53], [1.44, 7.62, 18.63], [0.89, 2.44, 18.63], [3.73, 6.44, 19.8], [3.25, 1.26, 19.8], [0.0, 8.27, 19.92], [2.33, 3.09, 19.92], [0.92, 10.1, 20.03], [1.4, 4.92, 20.03], [3.21, 8.91, 21.2], [3.76, 3.74, 21.2], [0.0, 5.52, 21.3], [2.33, 0.34, 21.3], [1.4, 2.09, 21.45], [0.92, 7.27, 21.45], [3.3, 6.17, 22.58], [3.69, 1.01, 22.55], [9.26, 2.73, 22.65], [2.37, 7.92, 22.65], [1.46, 9.68, 22.8], [0.85, 4.52, 22.84], [3.74, 8.52, 24.05], [3.28, 3.4, 24.1], [0.0, 10.33, 24.01], [2.3, 5.18, 24.06], [0.93, 1.8, 24.08], [1.5, 7.01, 24.11], [3.27, 0.62, 25.37], [3.75, 5.86, 25.73], [0.28, 7.68, 25.52], [2.2, 2.35, 25.45], [1.47, 4.77, 25.93], [0.9, 9.7, 25.69], [2.96, 8.14, 26.82], [3.78, 2.07, 28.62], [9.09, 4.53, 26.87], [2.35, 10.06, 26.94], [0.69, 1.98, 28.64], [0.89, 6.9, 28.43], [2.35, 4.65, 28.52], [2.25, 6.19, 27.08], [0.77, 9.29, 28.4], [8.74, 0.19, 7.25], [4.78, 2.05, 7.67], [5.83, 3.69, 7.43], [7.95, 2.67, 8.84], [8.45, 7.85, 8.63], [4.56, 9.65, 8.83], [6.8, 4.39, 8.88], [6.06, 6.17, 8.9], [5.75, 0.93, 9.0], [7.97, 10.29, 10.18], [8.39, 5.08, 9.89], [4.66, 6.86, 10.11], [7.02, 1.66, 10.28], [6.06, 3.4, 10.39], [5.6, 8.64, 10.21], [8.38, 2.29, 11.54], [7.91, 7.42, 11.46], [4.63, 4.13, 11.61], [6.97, 9.24, 11.6], [5.57, 5.94, 11.66], [6.06, 0.73, 11.74], [7.85, 4.74, 12.88], [8.41, 9.91, 12.9], [4.65, 1.34, 12.99], [6.98, 6.52, 12.99], [6.05, 8.27, 13.14], [5.57, 3.09, 13.14], [7.9, 2.01, 14.23], [8.38, 7.18, 14.23], [4.65, 8.93, 14.38], [6.98, 3.75, 14.38], [6.09, 5.54, 14.48], [5.54, 0.36, 14.48], [8.38, 4.35, 15.65], [7.9, 9.53, 15.65], [4.65, 6.18, 15.76], [6.98, 1.0, 15.76], [5.57, 8.01, 15.87], [6.05, 2.83, 15.87], [7.86, 6.83, 17.04], [8.41, 1.65, 17.04], [4.65, 3.43, 17.14], [6.98, 8.61, 17.14], [6.05, 10.36, 17.3], [5.57, 5.18, 17.3], [7.9, 4.09, 18.38], [8.38, 9.27, 18.38], [4.65, 0.66, 18.53], [6.98, 5.84, 18.53], [6.09, 7.62, 18.63], [5.54, 2.44, 18.63], [8.38, 6.44, 19.8], [7.9, 1.26, 19.8], [4.65, 8.27, 19.92], [6.98, 3.09, 19.92], [5.57, 10.1, 20.03], [6.05, 4.92, 20.03], [7.86, 8.91, 21.2], [8.41, 3.74, 21.2], [4.65, 5.52, 21.3], [6.98, 0.34, 21.3], [6.05, 2.09, 21.45], [5.57, 7.27, 21.45], [7.89, 6.19, 22.59], [8.38, 0.98, 22.52], [4.63, 2.74, 22.67], [7.0, 7.93, 22.74], [6.11, 9.7, 22.84], [5.49, 4.55, 22.85], [8.42, 8.48, 24.09], [7.82, 3.3, 23.92], [4.65, 0.0, 24.07], [7.01, 5.13, 24.04], [5.52, 1.82, 24.11], [6.11, 7.07, 24.49], [7.77, 0.47, 25.21], [8.39, 5.8, 25.48], [4.55, 7.7, 25.63], [7.0, 2.29, 25.46], [6.27, 4.76, 25.94], [5.52, 9.42, 25.8], [7.85, 8.12, 27.28], [8.84, 2.75, 26.3], [4.6, 4.1, 26.56], [7.11, 9.94, 26.88], [6.85, 2.09, 28.64], [5.32, 7.18, 27.51], [5.25, 4.55, 28.5], [6.92, 6.53, 26.57], [5.22, 9.85, 28.54], [2.22, 4.61, 40.75], [2.21, 2.85, 38.54], [3.76, 3.71, 37.39], [2.21, 4.57, 36.26], [2.21, 2.83, 34.07], [2.2, 4.58, 31.93], [3.76, 3.73, 30.84], [2.23, 2.86, 29.61], [2.22, 9.78, 40.75], [2.21, 8.03, 38.54], [3.76, 8.89, 37.39], [2.21, 9.75, 36.26], [2.21, 8.01, 34.07], [2.23, 9.74, 31.87], [3.76, 8.89, 30.69], [2.07, 8.08, 29.58], [0.67, 2.02, 40.75], [0.66, 0.26, 38.54], [2.21, 1.12, 37.39], [0.66, 1.98, 36.26], [0.66, 0.25, 34.07], [0.66, 2.0, 31.94], [2.21, 1.15, 30.8], [0.67, 0.33, 29.67], [8.42, 4.61, 40.75], [8.41, 2.85, 38.54], [0.66, 3.71, 37.39], [8.41, 4.57, 36.26], [8.41, 2.83, 34.07], [8.42, 4.59, 31.86], [0.67, 3.69, 30.8], [8.42, 2.74, 29.6], [0.67, 7.19, 40.75], [0.66, 5.44, 38.54], [2.21, 6.3, 37.39], [0.66, 7.16, 36.26], [0.66, 5.42, 34.07], [0.63, 7.13, 31.87], [2.21, 6.31, 30.78], [0.72, 5.4, 29.63], [8.42, 9.78, 40.75], [8.41, 8.03, 38.54], [0.66, 8.89, 37.39], [8.41, 9.75, 36.26], [8.41, 8.01, 34.07], [8.38, 9.71, 31.81], [0.66, 8.85, 30.84], [8.63, 8.03, 29.32], [6.87, 2.02, 40.75], [6.86, 0.26, 38.54], [8.41, 1.12, 37.39], [6.86, 1.98, 36.26], [6.86, 0.25, 34.07], [6.86, 1.99, 31.92], [8.4, 1.14, 30.79], [6.76, 0.34, 29.62], [5.32, 4.61, 40.75], [5.31, 2.85, 38.54], [6.86, 3.71, 37.39], [5.31, 4.57, 36.26], [5.31, 2.83, 34.07], [5.32, 4.6, 31.92], [6.87, 3.73, 30.79], [5.31, 2.84, 29.66], [6.87, 7.19, 40.75], [6.86, 5.44, 38.54], [8.41, 6.3, 37.39], [6.86, 7.16, 36.26], [6.86, 5.42, 34.07], [6.88, 7.19, 31.76], [8.41, 6.31, 30.66], [6.78, 5.37, 29.65], [5.32, 9.78, 40.75], [5.31, 8.03, 38.54], [6.86, 8.89, 37.39], [5.31, 9.75, 36.26], [5.31, 8.01, 34.07], [5.3, 9.72, 31.86], [6.84, 8.88, 30.6], [5.28, 8.09, 29.4], [3.77, 2.02, 40.75], [3.76, 0.26, 38.54], [5.31, 1.12, 37.39], [3.76, 1.98, 36.26], [3.76, 0.25, 34.07], [3.75, 1.99, 31.93], [5.3, 1.13, 30.83], [3.82, 0.35, 29.61], [3.77, 7.19, 40.75], [3.76, 5.44, 38.54], [5.31, 6.3, 37.39], [3.76, 7.16, 36.26], [3.76, 5.42, 34.07], [3.78, 7.18, 31.82], [5.33, 6.32, 30.69], [3.77, 5.37, 29.72]], "relaxed_positions_A": [[4.09, 0.19, 7.25], [0.13, 2.05, 7.67], [1.18, 3.69, 7.43], [3.3, 2.67, 8.84], [3.8, 7.85, 8.63], [9.21, 9.65, 8.83], [2.15, 4.39, 8.88], [1.41, 6.17, 8.9], [1.1, 0.93, 9.0], [3.32, 10.29, 10.18], [3.74, 5.08, 9.89], [0.01, 6.86, 10.11], [2.37, 1.66, 10.28], [1.41, 3.4, 10.39], [0.95, 8.64, 10.21], [3.73, 2.29, 11.54], [3.26, 7.42, 11.46], [9.28, 4.13, 11.61], [2.32, 9.24, 11.6], [0.92, 5.94, 11.66], [1.41, 0.73, 11.74], [3.2, 4.74, 12.88], [3.76, 9.91, 12.9], [0.0, 1.34, 12.99], [2.33, 6.52, 12.99], [1.4, 8.27, 13.14], [0.92, 3.09, 13.14], [3.25, 2.01, 14.23], [3.73, 7.18, 14.23], [0.0, 8.93, 14.38], [2.33, 3.75, 14.38], [1.44, 5.54, 14.48], [0.89, 0.36, 14.48], [3.73, 4.35, 15.65], [3.25, 9.53, 15.65], [0.0, 6.18, 15.76], [2.33, 1.0, 15.76], [0.92, 8.01, 15.87], [1.4, 2.83, 15.87], [3.21, 6.83, 17.04], [3.76, 1.65, 17.04], [0.0, 3.43, 17.14], [2.33, 8.61, 17.14], [1.4, 10.36, 17.3], [0.92, 5.18, 17.3], [3.25, 4.09, 18.38], [3.73, 9.27, 18.38], [0.0, 0.66, 18.53], [2.33, 5.84, 18.53], [1.44, 7.62, 18.63], [0.89, 2.44, 18.63], [3.73, 6.44, 19.8], [3.25, 1.26, 19.8], [0.0, 8.27, 19.92], [2.33, 3.09, 19.92], [0.92, 10.1, 20.03], [1.4, 4.92, 20.03], [3.21, 8.91, 21.2], [3.76, 3.74, 21.2], [0.0, 5.52, 21.3], [2.33, 0.34, 21.3], [1.4, 2.09, 21.45], [0.92, 7.27, 21.45], [3.28, 6.17, 22.54], [3.7, 1.01, 22.52], [9.26, 2.74, 22.67], [2.37, 7.92, 22.66], [1.45, 9.69, 22.78], [0.86, 4.53, 22.82], [3.77, 8.51, 23.98], [3.24, 3.38, 24.05], [-0.02, 10.33, 24.02], [2.32, 5.19, 24.08], [0.9, 1.81, 24.09], [1.49, 7.02, 24.1], [3.23, 0.61, 25.34], [3.78, 5.88, 25.69], [0.25, 7.67, 25.56], [2.22, 2.33, 25.44], [1.52, 4.8, 25.92], [0.86, 9.7, 25.69], [2.97, 8.17, 26.64], [3.81, 2.04, 28.61], [9.19, 4.54, 26.94], [2.33, 10.02, 26.93], [0.71, 1.94, 28.64], [0.89, 6.86, 28.46], [2.39, 4.62, 28.54], [2.31, 6.26, 27.1], [0.82, 9.26, 28.44], [8.74, 0.19, 7.25], [4.78, 2.05, 7.67], [5.83, 3.69, 7.43], [7.95, 2.67, 8.84], [8.45, 7.85, 8.63], [4.56, 9.65, 8.83], [6.8, 4.39, 8.88], [6.06, 6.17, 8.9], [5.75, 0.93, 9.0], [7.97, 10.29, 10.18], [8.39, 5.08, 9.89], [4.66, 6.86, 10.11], [7.02, 1.66, 10.28], [6.06, 3.4, 10.39], [5.6, 8.64, 10.21], [8.38, 2.29, 11.54], [7.91, 7.42, 11.46], [4.63, 4.13, 11.61], [6.97, 9.24, 11.6], [5.57, 5.94, 11.66], [6.06, 0.73, 11.74], [7.85, 4.74, 12.88], [8.41, 9.91, 12.9], [4.65, 1.34, 12.99], [6.98, 6.52, 12.99], [6.05, 8.27, 13.14], [5.57, 3.09, 13.14], [7.9, 2.01, 14.23], [8.38, 7.18, 14.23], [4.65, 8.93, 14.38], [6.98, 3.75, 14.38], [6.09, 5.54, 14.48], [5.54, 0.36, 14.48], [8.38, 4.35, 15.65], [7.9, 9.53, 15.65], [4.65, 6.18, 15.76], [6.98, 1.0, 15.76], [5.57, 8.01, 15.87], [6.05, 2.83, 15.87], [7.86, 6.83, 17.04], [8.41, 1.65, 17.04], [4.65, 3.43, 17.14], [6.98, 8.61, 17.14], [6.05, 10.36, 17.3], [5.57, 5.18, 17.3], [7.9, 4.09, 18.38], [8.38, 9.27, 18.38], [4.65, 0.66, 18.53], [6.98, 5.84, 18.53], [6.09, 7.62, 18.63], [5.54, 2.44, 18.63], [8.38, 6.44, 19.8], [7.9, 1.26, 19.8], [4.65, 8.27, 19.92], [6.98, 3.09, 19.92], [5.57, 10.1, 20.03], [6.05, 4.92, 20.03], [7.86, 8.91, 21.2], [8.41, 3.74, 21.2], [4.65, 5.52, 21.3], [6.98, 0.34, 21.3], [6.05, 2.09, 21.45], [5.57, 7.27, 21.45], [7.89, 6.18, 22.57], [8.38, 0.99, 22.51], [4.63, 2.75, 22.68], [6.99, 7.93, 22.75], [6.11, 9.7, 22.81], [5.51, 4.55, 22.83], [8.41, 8.47, 24.08], [7.82, 3.31, 23.93], [4.65, 0.01, 24.06], [7.02, 5.17, 24.09], [5.51, 1.84, 24.11], [6.09, 7.05, 24.36], [7.76, 0.5, 25.24], [8.37, 5.79, 25.6], [4.61, 7.69, 25.58], [7.0, 2.32, 25.49], [6.24, 4.78, 25.93], [5.54, 9.43, 25.71], [7.9, 8.17, 27.08], [8.78, 2.79, 26.37], [4.59, 4.13, 26.59], [7.07, 9.93, 26.87], [6.83, 2.06, 28.63], [5.32, 7.27, 27.4], [5.25, 4.56, 28.5], [6.97, 6.42, 26.89], [5.21, 9.81, 28.52], [2.22, 4.54, 40.81], [2.21, 2.79, 38.6], [3.76, 3.65, 37.45], [2.21, 4.51, 36.32], [2.21, 2.77, 34.13], [2.2, 4.53, 31.97], [3.77, 3.68, 30.87], [2.25, 2.79, 29.63], [2.22, 9.72, 40.81], [2.21, 7.97, 38.6], [3.76, 8.83, 37.45], [2.21, 9.69, 36.32], [2.21, 7.95, 34.13], [2.23, 9.7, 31.91], [3.76, 8.84, 30.7], [2.08, 7.99, 29.67], [0.67, 1.96, 40.81], [0.66, 0.2, 38.6], [2.21, 1.06, 37.45], [0.66, 1.92, 36.32], [0.66, 0.18, 34.13], [0.66, 1.96, 31.96], [2.22, 1.09, 30.81], [0.68, 0.3, 29.71], [8.42, 4.54, 40.81], [8.41, 2.79, 38.6], [0.66, 3.65, 37.45], [8.41, 4.51, 36.32], [8.41, 2.77, 34.13], [8.42, 4.53, 31.9], [0.68, 3.64, 30.8], [8.43, 2.66, 29.59], [0.67, 7.13, 40.81], [0.66, 5.38, 38.6], [2.21, 6.24, 37.45], [0.66, 7.1, 36.32], [0.66, 5.36, 34.13], [0.63, 7.08, 31.92], [2.2, 6.26, 30.84], [0.74, 5.34, 29.64], [8.42, 9.72, 40.81], [8.41, 7.97, 38.6], [0.66, 8.83, 37.45], [8.41, 9.69, 36.32], [8.41, 7.95, 34.13], [8.38, 9.67, 31.85], [0.64, 8.8, 30.88], [8.6, 7.94, 29.34], [6.87, 1.96, 40.81], [6.86, 0.2, 38.6], [8.41, 1.06, 37.45], [6.86, 1.92, 36.32], [6.86, 0.18, 34.13], [6.87, 1.95, 31.94], [8.41, 1.08, 30.8], [6.75, 0.31, 29.63], [5.32, 4.54, 40.81], [5.31, 2.79, 38.6], [6.86, 3.65, 37.45], [5.31, 4.51, 36.32], [5.31, 2.77, 34.13], [5.33, 4.55, 31.97], [6.87, 3.67, 30.81], [5.32, 2.81, 29.68], [6.87, 7.13, 40.81], [6.86, 5.38, 38.6], [8.41, 6.24, 37.45], [6.86, 7.1, 36.32], [6.86, 5.36, 34.13], [6.88, 7.17, 31.82], [8.41, 6.26, 30.7], [6.8, 5.36, 29.73], [5.32, 9.72, 40.81], [5.31, 7.97, 38.6], [6.86, 8.83, 37.45], [5.31, 9.69, 36.32], [5.31, 7.95, 34.13], [5.3, 9.66, 31.88], [6.83, 8.83, 30.61], [5.23, 8.01, 29.38], [3.77, 1.96, 40.81], [3.76, 0.2, 38.6], [5.31, 1.06, 37.45], [3.76, 1.92, 36.32], [3.76, 0.18, 34.13], [3.76, 1.94, 31.96], [5.31, 1.07, 30.85], [3.85, 0.33, 29.62], [3.77, 7.13, 40.81], [3.76, 5.38, 38.6], [5.31, 6.24, 37.45], [3.76, 7.1, 36.32], [3.76, 5.36, 34.13], [3.78, 7.14, 31.89], [5.33, 6.29, 30.73], [3.75, 5.35, 29.74]], "largest_force_eV_per_A": 0.049}, "notes_on_the_results": {"warnings": ["MgSb₂O₆'s bare levels, and so the dipole, are those of its partly filled plane, and may be far from a real surface's. So may the line-up, where the crystals hardly bond.", "The Fermi level has reached r²SCAN's own conduction band, whose carriers hold it back, so the barriers are less sure. The edges are read just behind the relaxed atoms.", "A negative barrier's size isn't reliable, since the edges were corrected after the charge had settled, and the k-mesh misses the band's extremum. It means that there is little or no barrier, and that the other is about the gap.", "The joined cell has rearranged, moving an atom of O in MgSb₂O₆ by 2.8 Å, and another search could end elsewhere.", "The crystals have begun to react or mix, and the values include that. These atoms have lost at least half of their shortest bonds to their own crystal, and are bonded to the other: 5 O of MgSb₂O₆ (from Sb to Ti) and 3 O of MgSb₂O₆ (from Mg to Ti)."]}, "run_times": ["structure search with the learned potential PET-MAD and D3 (276 atoms): 1,418 s on 16 vCPUs (AMD EPYC).", "r²SCAN+rVV10 potentials and edges of a bulk crystal in our DFT code (18 atoms): 7 s on 16 vCPUs (AMD EPYC).", "HSE06 band edges of a bulk crystal in our DFT code (18 atoms): 8 s on 16 vCPUs (AMD EPYC).", "r²SCAN+rVV10 relaxation of a slab in our DFT code, 3 runs (96 to 276 atoms): 131 to 1,044 s each on 16 vCPUs (Intel Xeon).", "r²SCAN+rVV10 single point of a slab in our DFT code (276 atoms): 436 s on 60 vCPUs (Intel Xeon).", "r²SCAN+rVV10 single point of a slab in our DFT code, 2 runs (96 to 180 atoms): 102 to 279 s each on 16 vCPUs (AMD EPYC)."]}